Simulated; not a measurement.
{"material": "Fd-3m C(100) on I222 Ag₂BaSnS₄(001)", "family": "junctions of semiconductors and insulators", "design": {"substrate": "Ag2BaSnS4", "film": "C", "fit": 1}, "method": "One abrupt interface between two stoichiometric slabs in vacuum, at 0 K, with the film strained to the substrate. Indices are on the axes of each space group's standard setting. Each crystal was relaxed beforehand in r²SCAN+rVV10 in VASP. The learned potential PET-MAD ranked its faces and endings, and with D3 chose the arrangement, and but for magnetic metals and some other magnets set the film's thinning and inner displacements and each slab's far face, which DFT holds as they are. r²SCAN+rVV10 in our DFT code (PAW, 480 eV, dipole correction) relaxed up to 6 Å on each side of the interface, and the same atoms of each slab alone, for up to three pairs of endings. The values are those of the pair with the highest work of separation less the cost of its two cuts, which is the potential's less what the bare slabs gain in DFT. Band edges are those of the unstrained bulk crystals in HSE06, plus any spin–orbit shift from r²SCAN in VASP, lined up by the atoms' potentials in each slab's middle, and followed to the interface along any field there.", "check_against_measurements": {"summary": "The valence offsets were compared with published measurements on 103 pairs, whatever face was measured, and the conduction offsets on 40, many of them derived from measured gaps. They were 0.91 and 0.93 eV off (root mean square). Half of the valence offsets were within 0.38 eV, but 19 missed by over 1 eV, and the worst by 3.9 eV. Sorted afterwards, those with a face that is said to be made neutral by a partly filled plane, or with a warning of a field, did no better than predicting no change, and those with a gap of over 6 eV were about 1.2 eV off. The work and the dipole are unchecked. About a fifth of the library was added after this comparison: most of its magnets, ordered alloys and semimetals, every crystal of over 24 atoms, and those with Pr, Nd or a noble gas.", "properties": {"valence offset": {"bar": "missed, with a mean error in a change of 0.92 eV, against a bar of 0.35 and 1.76 for predicting no change", "least_change_taken_as_resolved": "0.95 eV"}, "conduction offset": {"bar": "missed, with a mean error in a change of 0.70 eV, against a bar of 0.35 and 1.42 for predicting no change", "least_change_taken_as_resolved": "0.95 eV"}}}, "known_limit": "Our DFT code often warns that a k-mesh, which is shifted off Γ, lacks the crystal's symmetry. For 107 bulk crystals with that warning, the HSE06 gaps were within 0.1 eV of VASP's. Its effect on the slabs is untested.", "warnings": ["Nothing tests how far the two crystals would react in time, or whether this interface could be grown. Other faces, endings or oxygen contents can give very different values."], "caution": "Some of these results are doubtful; see the notes after them.", "substrate": {"formula": "Ag2BaSnS4", "space_group": "I222", "lattice_lengths_A": [6.845, 7.15, 8.089], "face": "(001)", "cells_in_the_ending": 1, "outer_planes_before_relaxing": "AgS₂, BaSn at 1.5 Å, AgS₂ at 3.0 Å", "on_the_relaxed_bare_face": "each element's outermost atom lies at a depth of 0.0 Å for S, 0.1 Å for Ag, 1.2 Å for Sn and 1.5 Å for Ba", "hse06_gap_eV": 1.32, "r2scan_rvv10_gap_without_spin_orbit_coupling_eV": 0.72, "spin_orbit_coupling_included": true, "bare_ionisation_energy_eV": 5.13, "bare_electron_affinity_eV": 3.81}, "film": {"formula": "C", "space_group": "Fd-3m", "lattice_lengths_A": [3.559, 3.559, 3.559], "face": "(100)", "cells_in_the_ending": 1, "outer_planes_before_relaxing": "C, C at 0.9 Å, C at 1.8 Å, C at 2.7 Å", "note": "The lattice lengths are the unstrained crystal's, and the bare levels the strained film's.", "hse06_gap_eV": 5.3, "r2scan_rvv10_gap_without_spin_orbit_coupling_eV": 4.34, "spin_orbit_coupling_included": false, "bare_ionisation_energy_eV": 6.61, "bare_electron_affinity_eV": 1.31}, "fit": "8 cells of C(100) on 1 of Ag₂BaSnS₄(001), with [010] along [100], in 48.9 Å² and 192 atoms; the film is strained by +0.5% and −3.8% in the plane and +0.5% along its normal", "values": {"valence_offset_eV": -0.85, "conduction_offset_eV": 3.14, "work_of_separation_J_per_m2": 1.37, "shortest_distance_across_A": 1.81, "interface_dipole_eV": 0.63, "alignment": "straddling (type I), with the lower conduction edge in Ag₂BaSnS₄ and the higher valence edge in Ag₂BaSnS₄"}, "standard_errors": {}, "definitions": {"valence_offset_eV": "The film's valence edge less the substrate's.", "conduction_offset_eV": "The film's conduction edge less the substrate's.", "work_of_separation_J_per_m2": "The energy to part the interface into two relaxed slabs, with the film still strained.", "shortest_distance_across_A": "The shortest distance between an atom of the substrate and one of the film.", "interface_dipole_eV": "How far joining raises the film's levels against the substrate's, from where a common vacuum level puts them."}, "search": ["the learned potential PET-MAD, with D3's dispersion, relaxed 32 placings, and has a work of separation of 0.98 J/m² for this one", "Ag₂BaSnS₄ ends, before relaxing and in one cell of its face, in AgS₂, BaSn at 1.5 Å, AgS₂ at 3.0 Å", "C ends, before relaxing and in one cell of its face, in C, C at 0.9 Å, C at 1.8 Å, C at 2.7 Å", "the far face of C, away from the interface, is capped with hydrogen, which the count of atoms includes"], "other_endings": [], "bonding": "shortest distance across 1.81 Å (C–S, the film's atom first); contacts within 1.17 times their covalent radii and 0.7 Å of both atoms' shortest: C–S 4.1 per nm² at 1.81–1.84 Å, C–Ag 2.0 per nm² at 2.23 Å, C–Sn 2.0 per nm² at 2.25 Å, C–Ba 4.1 per nm² at 2.88–3.36 Å", "structure": {"cell_A": [[6.845, 0.0, 0.0], [0.0, 7.15, 0.0], [0.0, 0.0, 51.84]], "symbols": "Ag S S Ba Sn S S Ag Ag S S Ba Sn S S Ag Ag S S Ba Sn S S Ag Ag S S Ba Sn S S Ag Ag S S Ba Sn S S Ag Ag S S Ba Sn S S Ag C C C C C C C C C C C C C C C C H H C C C C C C C C C C C C C C C C H H C C C C C C C C C C C C C C C C H H C C C C C C C C C C C C C C C C H H C C C C C C C C C C C C C C C C H H C C C C C C C C C C C C C C C C H H C C C C C C C C C C C C C C C C H H C C C C C C C C C C C C C C C C H H", "substrate_atoms": 48, "positions_from_the_learned_potential_A": [[6.84, 0.02, 6.61], [4.92, 1.41, 6.55], [1.91, 5.76, 6.54], [0.0, 3.58, 8.05], [3.42, 0.01, 7.79], [4.76, 5.75, 9.25], [2.08, 1.41, 9.26], [6.84, 0.01, 9.57], [3.42, 3.58, 10.38], [1.38, 4.99, 10.61], [5.46, 2.16, 10.61], [3.42, 0.0, 11.97], [0.0, 3.58, 11.97], [1.39, 2.18, 13.34], [5.45, 4.97, 13.34], [3.42, 3.58, 13.49], [0.0, 0.0, 14.49], [4.81, 1.39, 14.63], [2.03, 5.76, 14.63], [0.0, 3.58, 16.01], [3.42, 0.0, 16.01], [4.81, 5.76, 17.39], [2.03, 1.39, 17.39], [0.0, 0.0, 17.53], [3.42, 3.58, 18.53], [1.39, 4.97, 18.68], [5.45, 2.18, 18.68], [3.42, 0.0, 20.05], [0.0, 3.58, 20.05], [1.39, 2.18, 21.43], [5.45, 4.97, 21.43], [3.42, 3.58, 21.58], [0.0, 0.0, 22.58], [4.81, 1.39, 22.72], [2.03, 5.76, 22.72], [0.0, 3.58, 24.1], [3.42, 0.0, 24.1], [4.84, 5.69, 25.39], [2.01, 1.44, 25.43], [6.83, 0.0, 26.17], [3.42, 3.58, 26.16], [1.28, 4.85, 26.96], [5.5, 2.23, 27.19], [3.35, 6.99, 27.85], [0.13, 3.57, 28.73], [1.86, 1.81, 29.29], [5.34, 5.46, 29.26], [3.85, 3.33, 28.96], [0.99, 2.67, 44.28], [0.04, 1.89, 43.44], [6.03, 2.77, 42.53], [0.04, 3.67, 41.65], [0.89, 2.77, 40.75], [0.04, 1.88, 39.86], [6.03, 2.77, 38.97], [0.04, 3.67, 38.08], [0.89, 2.77, 37.18], [0.04, 1.88, 36.29], [6.03, 2.77, 35.39], [0.03, 3.68, 34.5], [0.89, 2.78, 33.66], [0.05, 1.9, 32.82], [6.08, 2.71, 31.79], [0.33, 3.33, 30.98], [1.77, 2.04, 44.54], [0.67, 2.9, 45.3], [4.42, 2.67, 44.28], [3.46, 1.89, 43.44], [2.6, 2.77, 42.53], [3.46, 3.67, 41.65], [4.32, 2.77, 40.75], [3.46, 1.88, 39.86], [2.6, 2.77, 38.97], [3.46, 3.67, 38.08], [4.32, 2.77, 37.18], [3.46, 1.88, 36.29], [2.6, 2.77, 35.39], [3.46, 3.66, 34.49], [4.32, 2.77, 33.55], [3.46, 1.88, 32.61], [2.56, 2.85, 31.81], [3.12, 4.05, 31.08], [5.19, 2.04, 44.54], [4.09, 2.9, 45.3], [6.13, 4.46, 44.28], [5.17, 3.67, 43.44], [4.31, 4.56, 42.53], [5.17, 5.46, 41.65], [6.03, 4.56, 40.75], [5.17, 3.67, 39.86], [4.32, 4.56, 38.97], [5.17, 5.46, 38.08], [6.03, 4.56, 37.18], [5.17, 3.67, 36.29], [4.32, 4.56, 35.39], [5.18, 5.44, 34.5], [6.03, 4.56, 33.55], [5.17, 3.66, 32.62], [4.28, 4.64, 31.81], [4.86, 5.82, 31.0], [0.06, 3.83, 44.54], [5.81, 4.69, 45.3], [0.99, 6.25, 44.28], [0.04, 5.46, 43.44], [6.03, 6.35, 42.53], [0.04, 0.09, 41.65], [0.89, 6.35, 40.75], [0.04, 5.46, 39.86], [6.03, 6.35, 38.97], [0.04, 0.09, 38.08], [0.89, 6.35, 37.18], [0.04, 5.46, 36.29], [6.03, 6.35, 35.39], [0.04, 0.08, 34.5], [0.89, 6.34, 33.55], [0.04, 5.46, 32.61], [5.98, 6.42, 31.79], [6.52, 0.5, 31.12], [1.77, 5.61, 44.54], [0.67, 6.48, 45.3], [2.71, 4.46, 44.28], [1.75, 3.67, 43.44], [0.89, 4.56, 42.53], [1.75, 5.46, 41.65], [2.6, 4.56, 40.75], [1.75, 3.67, 39.86], [0.89, 4.56, 38.97], [1.75, 5.46, 38.08], [2.6, 4.56, 37.18], [1.75, 3.67, 36.29], [0.89, 4.56, 35.39], [1.74, 5.46, 34.5], [2.6, 4.56, 33.64], [1.73, 3.65, 32.81], [0.92, 4.49, 31.78], [2.1, 5.06, 31.08], [3.48, 3.83, 44.54], [2.38, 4.69, 45.3], [4.42, 6.25, 44.28], [3.46, 5.46, 43.44], [2.6, 6.35, 42.53], [3.46, 0.09, 41.65], [4.32, 6.35, 40.75], [3.46, 5.46, 39.86], [2.6, 6.35, 38.97], [3.46, 0.09, 38.08], [4.32, 6.35, 37.18], [3.46, 5.46, 36.29], [2.6, 6.35, 35.39], [3.45, 0.1, 34.5], [4.32, 6.35, 33.67], [3.47, 5.46, 32.81], [2.65, 6.28, 31.79], [3.74, 6.91, 31.01], [5.19, 5.61, 44.54], [4.09, 6.48, 45.3], [6.13, 0.89, 44.28], [5.17, 0.1, 43.44], [4.31, 0.99, 42.53], [5.17, 1.88, 41.65], [6.03, 0.99, 40.75], [5.17, 0.09, 39.86], [4.32, 0.99, 38.97], [5.17, 1.88, 38.08], [6.03, 0.99, 37.18], [5.17, 0.09, 36.29], [4.32, 0.99, 35.39], [5.16, 1.89, 34.5], [6.03, 0.99, 33.65], [5.16, 0.08, 32.82], [4.33, 0.9, 31.79], [5.53, 1.47, 31.12], [0.06, 0.25, 44.54], [5.81, 1.12, 45.3], [2.71, 0.89, 44.28], [1.75, 0.1, 43.44], [0.89, 0.99, 42.53], [1.75, 1.88, 41.65], [2.6, 0.99, 40.75], [1.75, 0.09, 39.86], [0.89, 0.99, 38.97], [1.75, 1.88, 38.08], [2.6, 0.99, 37.18], [1.75, 0.09, 36.29], [0.89, 0.99, 35.39], [1.76, 1.87, 34.49], [2.6, 0.98, 33.55], [1.75, 0.08, 32.63], [0.86, 1.06, 31.81], [1.45, 2.21, 31.01], [3.48, 0.25, 44.54], [2.38, 1.12, 45.3]], "relaxed_positions_A": [[6.84, 0.02, 6.61], [4.92, 1.41, 6.55], [1.91, 5.76, 6.54], [0.0, 3.58, 8.05], [3.42, 0.01, 7.79], [4.76, 5.75, 9.25], [2.08, 1.41, 9.26], [6.84, 0.01, 9.57], [3.42, 3.58, 10.38], [1.38, 4.99, 10.61], [5.46, 2.16, 10.61], [3.42, 0.0, 11.97], [0.0, 3.58, 11.97], [1.39, 2.18, 13.34], [5.45, 4.97, 13.34], [3.42, 3.58, 13.49], [0.0, 0.0, 14.49], [4.81, 1.39, 14.63], [2.03, 5.76, 14.63], [0.0, 3.58, 16.01], [3.42, 0.0, 16.01], [4.81, 5.76, 17.39], [2.03, 1.39, 17.39], [0.0, 0.0, 17.53], [3.42, 3.58, 18.53], [1.39, 4.97, 18.68], [5.45, 2.18, 18.68], [3.42, 0.0, 20.05], [0.0, 3.58, 20.05], [1.39, 2.18, 21.43], [5.45, 4.97, 21.43], [3.42, 3.58, 21.58], [0.0, 0.0, 22.58], [4.81, 1.39, 22.72], [2.03, 5.76, 22.72], [0.0, 3.58, 24.1], [3.42, 0.0, 24.1], [4.85, 5.74, 25.4], [2.06, 1.42, 25.48], [6.86, 0.02, 25.93], [3.49, 3.55, 26.19], [1.32, 4.85, 26.71], [5.56, 2.27, 27.11], [3.28, 6.82, 28.0], [0.2, 3.72, 28.56], [2.06, 2.07, 29.06], [5.84, 5.91, 29.04], [4.23, 3.35, 28.96], [1.28, 2.97, 44.07], [0.32, 2.19, 43.23], [6.31, 3.08, 42.33], [0.32, 3.97, 41.44], [1.18, 3.08, 40.55], [0.32, 2.18, 39.65], [6.31, 3.08, 38.76], [0.32, 3.97, 37.87], [1.18, 3.08, 36.97], [0.32, 2.18, 36.08], [6.31, 3.08, 35.18], [0.32, 3.98, 34.29], [1.18, 3.08, 33.46], [0.34, 2.2, 32.62], [6.37, 3.01, 31.6], [0.61, 3.63, 30.77], [2.06, 2.34, 44.33], [0.96, 3.2, 45.09], [4.7, 2.97, 44.07], [3.75, 2.19, 43.23], [2.89, 3.08, 42.33], [3.75, 3.97, 41.44], [4.6, 3.08, 40.55], [3.75, 2.18, 39.65], [2.89, 3.08, 38.76], [3.75, 3.97, 37.87], [4.6, 3.08, 36.97], [3.75, 2.18, 36.08], [2.89, 3.08, 35.18], [3.76, 3.96, 34.28], [4.6, 3.08, 33.33], [3.75, 2.18, 32.4], [2.85, 3.14, 31.59], [3.43, 4.32, 30.8], [5.48, 2.34, 44.33], [4.38, 3.2, 45.09], [6.41, 4.76, 44.07], [5.46, 3.97, 43.23], [4.6, 4.86, 42.33], [5.46, 5.76, 41.44], [6.31, 4.86, 40.55], [5.46, 3.97, 39.65], [4.6, 4.86, 38.76], [5.46, 5.76, 37.87], [6.31, 4.86, 36.97], [5.46, 3.97, 36.08], [4.6, 4.86, 35.18], [5.46, 5.74, 34.29], [6.31, 4.87, 33.33], [5.46, 3.97, 32.39], [4.57, 4.94, 31.56], [5.18, 6.11, 30.75], [0.34, 4.13, 44.33], [6.09, 4.99, 45.09], [1.28, 6.55, 44.07], [0.32, 5.76, 43.23], [6.31, 6.65, 42.33], [0.32, 0.39, 41.44], [1.18, 6.65, 40.55], [0.32, 5.76, 39.65], [6.31, 6.65, 38.76], [0.32, 0.39, 37.87], [1.18, 6.65, 36.97], [0.32, 5.76, 36.08], [6.31, 6.65, 35.18], [0.33, 0.39, 34.29], [1.18, 6.65, 33.33], [0.33, 5.76, 32.4], [6.26, 6.73, 31.6], [6.8, 0.81, 30.92], [2.06, 5.91, 44.33], [0.96, 6.78, 45.09], [2.99, 4.76, 44.07], [2.03, 3.97, 43.23], [1.18, 4.86, 42.33], [2.03, 5.76, 41.44], [2.89, 4.86, 40.55], [2.03, 3.97, 39.65], [1.18, 4.86, 38.76], [2.03, 5.76, 37.87], [2.89, 4.86, 36.97], [2.03, 3.97, 36.08], [1.18, 4.86, 35.18], [2.03, 5.77, 34.28], [2.89, 4.86, 33.43], [2.03, 3.95, 32.6], [1.21, 4.79, 31.57], [2.39, 5.36, 30.89], [3.77, 4.13, 44.33], [2.67, 4.99, 45.09], [4.7, 6.55, 44.07], [3.75, 5.76, 43.23], [2.89, 6.65, 42.33], [3.75, 0.39, 41.44], [4.6, 6.65, 40.55], [3.75, 5.76, 39.65], [2.89, 6.65, 38.76], [3.75, 0.39, 37.87], [4.6, 6.65, 36.97], [3.75, 5.76, 36.08], [2.89, 6.65, 35.18], [3.74, 0.4, 34.29], [4.6, 6.65, 33.45], [3.76, 5.76, 32.58], [2.93, 6.61, 31.52], [4.03, 7.24, 30.75], [5.48, 5.91, 44.33], [4.38, 6.78, 45.09], [6.41, 1.19, 44.07], [5.46, 0.4, 43.23], [4.6, 1.29, 42.33], [5.46, 2.18, 41.44], [6.31, 1.29, 40.55], [5.46, 0.39, 39.65], [4.6, 1.29, 38.76], [5.46, 2.18, 37.87], [6.31, 1.29, 36.97], [5.46, 0.39, 36.08], [4.6, 1.29, 35.18], [5.45, 2.19, 34.29], [6.31, 1.29, 33.45], [5.44, 0.39, 32.61], [4.63, 1.21, 31.58], [5.81, 1.8, 30.9], [0.34, 0.55, 44.33], [6.09, 1.42, 45.09], [2.99, 1.19, 44.07], [2.03, 0.4, 43.23], [1.18, 1.29, 42.33], [2.03, 2.18, 41.44], [2.89, 1.29, 40.55], [2.03, 0.39, 39.65], [1.18, 1.29, 38.76], [2.03, 2.18, 37.87], [2.89, 1.29, 36.97], [2.03, 0.39, 36.08], [1.18, 1.29, 35.18], [2.04, 2.17, 34.29], [2.89, 1.29, 33.34], [2.04, 0.39, 32.39], [1.14, 1.37, 31.6], [1.74, 2.5, 30.78], [3.77, 0.55, 44.33], [2.67, 1.42, 45.09]], "largest_force_eV_per_A": 0.097}, "notes_on_the_results": {"warnings": ["Alone, the slab of C has states deep in its gap, as a face that isn't fully reconstructed does. Its bare levels, the dipole and the work may therefore be far from a real surface's, and so may the line-up where the crystals hardly bond.", "Relaxation hadn't settled in the joined cell (0.10 eV/Å)."]}, "run_times": ["structure search with the learned potential PET-MAD and D3 (192 atoms): 795 s on 16 vCPUs (AMD EPYC).", "r²SCAN+rVV10 potentials and edges of a bulk crystal in our DFT code, 2 runs (2 to 8 atoms): 7 s each on 16 vCPUs (AMD EPYC).", "HSE06 band edges of a bulk crystal in our DFT code, 2 runs (2 to 8 atoms): 4 to 9 s each on 16 vCPUs (AMD EPYC).", "r²SCAN+rVV10 relaxation of a slab in our DFT code, 5 runs (48 to 192 atoms): 16 to 921 s each on 16 vCPUs (AMD EPYC, Intel Xeon).", "r²SCAN+rVV10 single point of a slab in our DFT code, 3 runs (48 to 192 atoms): 42 to 229 s each on 16 vCPUs (AMD EPYC, Intel Xeon)."]}